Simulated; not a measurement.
{"material": "R-3m Bi₂Te₃(0001) on Pnma MoO₃(100)", "family": "junctions of semiconductors and insulators", "design": {"substrate": "MoO3", "film": "Bi2Te3", "fit": 1}, "method": "One abrupt interface between two stoichiometric slabs in vacuum, at 0 K, with the film strained to the substrate. Indices are on the axes of each space group's standard setting. Each crystal was relaxed beforehand in r²SCAN+rVV10 in VASP. The learned potential PET-MAD ranked its faces and endings, and with D3 chose the arrangement, and but for magnetic metals and some other magnets set the film's thinning and inner displacements and each slab's far face, which DFT holds as they are. r²SCAN+rVV10 in our DFT code (PAW, 480 eV, dipole correction) relaxed up to 6 Å on each side of the interface, and the same atoms of each slab alone, for up to three pairs of endings. The values are those of the pair with the highest work of separation less the cost of its two cuts, which is the potential's less what the bare slabs gain in DFT. Band edges are those of the unstrained bulk crystals in HSE06, plus any spin–orbit shift, lined up by the atoms' potentials in each slab's middle, and followed to the interface along any field there. The spin–orbit shifts of Bi₂Te₃ are HSE06's own, on that build. They're how far the whole zone's edges move, against the mean potential, when the coupling is turned on. The spin–orbit shifts of MoO₃ are from r²SCAN in VASP.", "check_against_measurements": {"summary": "The valence offsets were compared with published measurements on 103 pairs, whatever face was measured, and the conduction offsets on 40, many of them derived from measured gaps. They were 0.91 and 0.93 eV off (root mean square). Half of the valence offsets were within 0.38 eV, but 19 missed by over 1 eV, and the worst by 3.9 eV. Sorted afterwards, those with a face that is said to be made neutral by a partly filled plane, or with a warning of a field, did no better than predicting no change, and those with a gap of over 6 eV were about 1.2 eV off. The work and the dipole are unchecked. About a fifth of the library was added after this comparison: most of its magnets, ordered alloys and semimetals, every crystal of over 24 atoms, and those with Pr, Nd or a noble gas.", "properties": {"valence offset": {"bar": "missed, with a mean error in a change of 0.92 eV, against a bar of 0.35 and 1.76 for predicting no change", "least_change_taken_as_resolved": "0.95 eV"}, "conduction offset": {"bar": "missed, with a mean error in a change of 0.70 eV, against a bar of 0.35 and 1.42 for predicting no change", "least_change_taken_as_resolved": "0.95 eV"}}}, "known_limit": "Our DFT code often warns that a k-mesh, which is shifted off Γ, lacks the crystal's symmetry. For 107 bulk crystals with that warning, the HSE06 gaps were within 0.1 eV of VASP's. Its effect on the slabs is untested.", "warnings": ["Nothing tests how far the two crystals would react in time, or whether this interface could be grown. Other faces, endings or oxygen contents can give very different values."], "caution": "Some of these results are doubtful; see the notes after them.", "substrate": {"formula": "MoO3", "space_group": "Pnma", "lattice_lengths_A": [13.616, 3.687, 3.901], "face": "(100)", "cells_in_the_ending": 1, "outer_planes_before_relaxing": "O, MoO at 1.8 Å, O at 2.2 Å", "on_the_relaxed_bare_face": "each element's outermost atom lies at a depth of 0.0 Å for O and 1.7 Å for Mo", "hse06_gap_eV": 3.2, "r2scan_rvv10_gap_without_spin_orbit_coupling_eV": 2.25, "spin_orbit_coupling_included": true, "bare_ionisation_energy_eV": 9.57, "bare_electron_affinity_eV": 6.37}, "film": {"formula": "Bi2Te3", "space_group": "R-3m", "lattice_lengths_A": [4.393, 4.393, 31.582], "face": "(0001)", "cells_in_the_ending": 1, "outer_planes_before_relaxing": "Te, Bi at 1.7 Å", "on_the_relaxed_bare_face": "each element's outermost atom lies at a depth of 0.0 Å for Te and 1.7 Å for Bi", "note": "The lattice lengths are the unstrained crystal's, and the bare levels the strained film's.", "hse06_gap_eV": 0.08, "r2scan_rvv10_gap_without_spin_orbit_coupling_eV": 0.72, "spin_orbit_coupling_included": true, "bare_ionisation_energy_eV": 5.37, "bare_electron_affinity_eV": 5.29}, "fit": "5 cells of Bi₂Te₃(0001) on 6 of MoO₃(100), with [10-10] along [001], in 86.3 Å² and 219 atoms; the film is strained by +2.5% and +0.7% in the plane and −1.9% along its normal", "values": {"valence_offset_eV": 2.93, "conduction_offset_eV": -0.19, "work_of_separation_J_per_m2": 0.24, "shortest_distance_across_A": 3.28, "interface_dipole_eV": -1.27, "alignment": "straddling (type I), with the lower conduction edge in Bi₂Te₃ and the higher valence edge in Bi₂Te₃"}, "standard_errors": {"valence_offset_eV": 0.2, "conduction_offset_eV": 0.2, "interface_dipole_eV": 0.2}, "definitions": {"valence_offset_eV": "The film's valence edge less the substrate's.", "conduction_offset_eV": "The film's conduction edge less the substrate's.", "work_of_separation_J_per_m2": "The energy to part the interface into two relaxed slabs, with the film still strained.", "shortest_distance_across_A": "The shortest distance between an atom of the substrate and one of the film.", "interface_dipole_eV": "How far joining raises the film's levels against the substrate's, from where a common vacuum level puts them.", "standard_errors": "Rough allowances for tied endings, a field in a slab, charge in r²SCAN's bands or a semimetal's gap on the k-mesh. They aren't statistical, and leave out the method's own error."}, "search": ["the learned potential PET-MAD, with D3's dispersion, relaxed 32 placings, and has a work of separation of 0.39 J/m² for this one", "MoO₃ ends, before relaxing and in one cell of its face, in O, MoO at 1.8 Å, O at 2.2 Å", "Bi₂Te₃ ends, before relaxing and in one cell of its face, in Te, Bi at 1.7 Å"], "other_endings": [], "bonding": "shortest distance across 3.28 Å (Te–O, the film's atom first); contacts within 1.17 times their covalent radii and 0.7 Å of both atoms' shortest: none", "structure": {"cell_A": [[0.0, 7.803, 0.0], [-11.061, -3.901, 0.0], [0.0, 0.0, 64.0]], "symbols": "O Mo O O O O Mo O O Mo O O O O Mo O O Mo O O O O Mo O O Mo O O O O Mo O O Mo O O O O Mo O O Mo O O O O Mo O O Mo O O O O Mo O O Mo O O O O Mo O O Mo O O O O Mo O O Mo O O O O Mo O O Mo O O O O Mo O O Mo O O O O Mo O O Mo O O O O Mo O O Mo O O O O Mo O O Mo O O O O Mo O O Mo O O O O Mo O O Mo O O O O Mo O O Mo O O O O Mo O Te Bi Te Bi Te Te Bi Te Bi Te Te Bi Te Bi Te Te Bi Te Bi Te Te Bi Te Bi Te Te Bi Te Bi Te Te Bi Te Bi Te Te Bi Te Bi Te Te Bi Te Bi Te Te Bi Te Bi Te Te Bi Te Bi Te Te Bi Te Bi Te Te Bi Te Bi Te Te Bi Te Bi Te Te Bi Te Bi Te", "substrate_atoms": 144, "positions_from_the_learned_potential_A": [[-6.45, 0.11, 6.79], [-6.45, 0.28, 8.45], [-6.46, 2.02, 8.66], [-4.61, -0.02, 8.99], [-6.46, 3.9, 10.83], [-4.61, 1.88, 11.13], [-4.61, 3.61, 11.35], [-4.61, 3.77, 13.02], [-6.45, 1.82, 13.61], [-6.45, 1.65, 15.28], [-6.45, 3.82, 15.5], [-4.61, 1.95, 15.81], [-6.45, 1.95, 17.63], [-4.61, 0.08, 17.94], [-4.61, 2.25, 18.16], [-4.61, 2.08, 19.83], [-6.45, 0.13, 20.42], [-6.45, 0.27, 22.08], [-6.45, 2.0, 22.34], [-4.61, -0.03, 22.64], [-6.45, 3.88, 24.57], [-4.6, 1.86, 24.81], [-4.61, 3.58, 25.09], [-4.62, 3.67, 26.77], [-6.45, 4.01, 6.79], [-6.45, 4.18, 8.45], [-6.46, -1.89, 8.66], [-4.61, 3.89, 8.99], [-6.46, 0.0, 10.83], [-4.61, 5.78, 11.13], [-4.61, -0.29, 11.35], [-4.61, -0.13, 13.02], [-6.45, -2.08, 13.61], [-6.45, -2.25, 15.28], [-6.45, -0.08, 15.5], [-4.61, 5.85, 15.81], [-6.45, -1.95, 17.63], [-4.61, 3.98, 17.94], [-4.61, 6.15, 18.16], [-4.61, 5.99, 19.83], [-6.45, 4.04, 20.42], [-6.46, 4.17, 22.08], [-6.46, -1.9, 22.34], [-4.61, 3.89, 22.64], [-6.46, -0.02, 24.57], [-4.62, 5.76, 24.96], [-4.61, -0.3, 25.1], [-4.62, -0.05, 26.76], [-2.77, 0.11, 6.79], [-2.77, 0.28, 8.45], [-2.77, 2.02, 8.66], [-0.93, -0.02, 8.99], [-2.77, 3.9, 10.83], [-0.93, 1.88, 11.13], [-0.92, 3.61, 11.35], [-0.92, 3.77, 13.02], [-2.77, 1.82, 13.61], [-2.77, 1.65, 15.28], [-2.77, 3.82, 15.5], [-0.92, 1.95, 15.81], [-2.77, 1.95, 17.63], [-0.92, 0.08, 17.94], [-0.92, 2.25, 18.16], [-0.92, 2.08, 19.83], [-2.77, 0.13, 20.42], [-2.77, 0.27, 22.08], [-2.77, 2.0, 22.35], [-0.92, -0.04, 22.64], [-2.77, 3.89, 24.58], [-0.92, 1.86, 24.75], [-0.92, 3.57, 25.08], [-0.93, 3.59, 26.77], [-2.77, 4.01, 6.79], [-2.77, 4.18, 8.45], [-2.77, 5.92, 8.66], [-0.93, 3.89, 8.99], [-2.77, 0.0, 10.83], [-0.93, 5.78, 11.13], [-0.92, -0.29, 11.35], [-0.92, -0.13, 13.02], [-2.77, 5.72, 13.61], [-2.77, 5.55, 15.28], [-2.77, -0.08, 15.5], [-0.92, 5.85, 15.81], [-2.77, 5.85, 17.63], [-0.92, 3.98, 17.94], [-0.92, 6.15, 18.16], [-0.92, 5.99, 19.83], [-2.77, 4.04, 20.42], [-2.77, 4.17, 22.08], [-2.77, 5.9, 22.34], [-0.92, 3.9, 22.64], [-2.77, -0.04, 24.57], [-0.93, 5.77, 25.02], [-0.92, -0.29, 25.1], [-0.92, 0.02, 26.76], [-10.14, 4.01, 6.79], [-10.14, 4.18, 8.45], [-10.14, -1.89, 8.66], [-8.3, 3.89, 8.99], [-10.14, 0.0, 10.83], [-8.3, -2.02, 11.13], [-8.3, -0.29, 11.35], [-8.3, -0.13, 13.02], [-10.14, -2.08, 13.61], [-10.14, -2.25, 15.28], [-10.14, -0.08, 15.5], [-8.3, -1.95, 15.81], [-10.14, -1.95, 17.63], [-8.3, 3.98, 17.94], [-8.3, -1.65, 18.16], [-8.3, -1.82, 19.83], [-10.14, 4.04, 20.42], [-10.14, 4.17, 22.08], [-10.14, -1.9, 22.35], [-8.3, 3.87, 22.64], [-10.14, -0.01, 24.58], [-8.31, -2.04, 24.81], [-8.3, -0.33, 25.09], [-8.29, -0.24, 26.77], [-10.14, 0.11, 6.79], [-10.14, 0.28, 8.45], [-10.14, 2.02, 8.66], [-8.3, -0.02, 8.99], [-10.14, 3.9, 10.83], [-8.3, 1.88, 11.13], [-8.3, 3.61, 11.35], [-8.3, 3.77, 13.02], [-10.14, 1.82, 13.61], [-10.14, 1.65, 15.28], [-10.14, 3.82, 15.5], [-8.3, 1.95, 15.81], [-10.14, 1.95, 17.63], [-8.3, 0.08, 17.94], [-8.3, 2.25, 18.16], [-8.3, 2.08, 19.83], [-10.14, 0.13, 20.42], [-10.14, 0.27, 22.08], [-10.14, 2.0, 22.34], [-8.3, -0.01, 22.64], [-10.14, 3.86, 24.57], [-8.29, 1.86, 24.97], [-8.3, 3.6, 25.1], [-8.29, 3.86, 26.76], [-3.16, 4.49, 57.21], [-5.37, 3.17, 55.54], [-3.16, 1.85, 53.5], [-3.17, 4.44, 51.5], [-5.38, 3.13, 49.82], [-3.17, 1.87, 46.86], [-5.38, 0.55, 45.18], [-5.38, 3.15, 43.18], [-3.17, 1.84, 41.18], [-5.38, 0.52, 39.49], [-5.38, 3.17, 36.54], [-3.17, 1.85, 34.86], [-3.17, 4.44, 32.9], [-5.37, 3.13, 30.82], [-3.14, 1.81, 29.18], [-7.58, 4.49, 57.21], [-9.8, 3.17, 55.54], [-7.59, 1.85, 53.5], [-7.59, 4.44, 51.5], [-9.8, 3.13, 49.82], [-7.59, 1.87, 46.86], [-9.8, 0.55, 45.18], [-9.8, 3.15, 43.18], [-7.59, 1.84, 41.18], [-9.8, 0.52, 39.49], [-9.8, 3.17, 36.54], [-7.59, 1.85, 34.86], [-7.59, 4.43, 32.89], [-9.79, 3.13, 30.81], [-7.55, 1.8, 29.19], [-5.37, 0.59, 57.21], [-7.58, -0.73, 55.54], [-5.38, 5.76, 53.5], [-5.38, 0.54, 51.5], [-7.59, -0.78, 49.82], [-5.38, 5.77, 46.86], [-7.59, 4.46, 45.18], [-7.59, -0.76, 43.18], [-5.38, 5.74, 41.18], [-7.59, 4.43, 39.49], [-7.59, -0.74, 36.54], [-5.38, 5.76, 34.86], [-5.38, 0.52, 32.89], [-7.59, -0.78, 30.82], [-5.41, 5.7, 29.18], [-0.95, 0.59, 57.21], [-3.16, -0.73, 55.54], [-0.95, 5.76, 53.5], [-0.96, 0.54, 51.5], [-3.17, -0.78, 49.82], [-0.96, 5.77, 46.86], [-3.17, 4.46, 45.18], [-3.17, -0.76, 43.18], [-0.96, 5.74, 41.18], [-3.17, 4.43, 39.49], [-3.17, -0.74, 36.54], [-0.96, 5.76, 34.86], [-0.95, 0.51, 32.88], [-3.17, -0.77, 30.81], [-0.95, 5.69, 29.2], [-9.8, 0.59, 57.21], [-0.95, 3.17, 55.54], [-9.8, -2.05, 53.5], [-9.8, 0.54, 51.5], [-0.96, 3.13, 49.82], [-9.8, -2.04, 46.86], [-0.96, 0.55, 45.18], [-0.96, 3.15, 43.18], [-9.8, -2.07, 41.18], [-0.96, 0.52, 39.49], [-0.96, 3.17, 36.54], [-9.8, -2.05, 34.86], [-9.8, 0.54, 32.9], [-0.95, 3.11, 30.82], [-9.81, -2.09, 29.17]], "relaxed_positions_A": [[-6.45, 0.11, 6.79], [-6.45, 0.28, 8.45], [-6.46, 2.02, 8.66], [-4.61, -0.02, 8.99], [-6.46, 3.9, 10.83], [-4.61, 1.88, 11.13], [-4.61, 3.61, 11.35], [-4.61, 3.77, 13.02], [-6.45, 1.82, 13.61], [-6.45, 1.65, 15.28], [-6.45, 3.82, 15.5], [-4.61, 1.95, 15.81], [-6.45, 1.95, 17.63], [-4.61, 0.08, 17.94], [-4.61, 2.25, 18.16], [-4.61, 2.08, 19.83], [-6.45, 0.13, 20.42], [-6.45, 0.3, 22.08], [-6.45, 2.03, 22.3], [-4.61, -0.01, 22.62], [-6.45, 3.89, 24.43], [-4.6, 1.87, 24.71], [-4.61, 3.6, 24.97], [-4.61, 3.7, 26.64], [-6.45, 4.01, 6.79], [-6.45, 4.18, 8.45], [-6.46, -1.89, 8.66], [-4.61, 3.89, 8.99], [-6.46, 0.0, 10.83], [-4.61, 5.78, 11.13], [-4.61, -0.29, 11.35], [-4.61, -0.13, 13.02], [-6.45, -2.08, 13.61], [-6.45, -2.25, 15.28], [-6.45, -0.08, 15.5], [-4.61, 5.85, 15.81], [-6.45, -1.95, 17.63], [-4.61, 3.98, 17.94], [-4.61, 6.15, 18.16], [-4.61, 5.99, 19.83], [-6.45, 4.04, 20.42], [-6.45, 4.2, 22.08], [-6.46, -1.87, 22.3], [-4.61, 3.92, 22.62], [-6.46, -0.01, 24.43], [-4.62, 5.77, 24.82], [-4.61, -0.28, 24.97], [-4.62, -0.05, 26.63], [-2.77, 0.11, 6.79], [-2.77, 0.28, 8.45], [-2.77, 2.02, 8.66], [-0.93, -0.02, 8.99], [-2.77, 3.9, 10.83], [-0.93, 1.88, 11.13], [-0.92, 3.61, 11.35], [-0.92, 3.77, 13.02], [-2.77, 1.82, 13.61], [-2.77, 1.65, 15.28], [-2.77, 3.82, 15.5], [-0.92, 1.95, 15.81], [-2.77, 1.95, 17.63], [-0.92, 0.08, 17.94], [-0.92, 2.25, 18.16], [-0.92, 2.08, 19.83], [-2.77, 0.13, 20.42], [-2.77, 0.3, 22.08], [-2.77, 2.03, 22.3], [-0.92, -0.01, 22.62], [-2.76, 3.9, 24.45], [-0.92, 1.87, 24.67], [-0.92, 3.59, 24.98], [-0.92, 3.62, 26.65], [-2.77, 4.01, 6.79], [-2.77, 4.18, 8.45], [-2.77, 5.92, 8.66], [-0.93, 3.89, 8.99], [-2.77, 0.0, 10.83], [-0.93, 5.78, 11.13], [-0.92, -0.29, 11.35], [-0.92, -0.13, 13.02], [-2.77, 5.72, 13.61], [-2.77, 5.55, 15.28], [-2.77, -0.08, 15.5], [-0.92, 5.85, 15.81], [-2.77, 5.85, 17.63], [-0.92, 3.98, 17.94], [-0.92, 6.15, 18.16], [-0.92, 5.99, 19.83], [-2.77, 4.04, 20.42], [-2.76, 4.2, 22.08], [-2.76, 5.93, 22.3], [-0.92, 3.92, 22.62], [-2.77, -0.03, 24.43], [-0.92, 5.77, 24.88], [-0.92, -0.28, 24.97], [-0.92, 0.02, 26.62], [-10.14, 4.01, 6.79], [-10.14, 4.18, 8.45], [-10.14, -1.89, 8.66], [-8.3, 3.89, 8.99], [-10.14, 0.0, 10.83], [-8.3, -2.02, 11.13], [-8.3, -0.29, 11.35], [-8.3, -0.13, 13.02], [-10.14, -2.08, 13.61], [-10.14, -2.25, 15.28], [-10.14, -0.08, 15.5], [-8.3, -1.95, 15.81], [-10.14, -1.95, 17.63], [-8.3, 3.98, 17.94], [-8.3, -1.65, 18.16], [-8.3, -1.82, 19.83], [-10.14, 4.04, 20.42], [-10.14, 4.2, 22.08], [-10.14, -1.87, 22.3], [-8.3, 3.89, 22.62], [-10.14, -0.0, 24.45], [-8.3, -2.03, 24.7], [-8.3, -0.3, 24.97], [-8.29, -0.21, 26.64], [-10.14, 0.11, 6.79], [-10.14, 0.28, 8.45], [-10.14, 2.02, 8.66], [-8.3, -0.02, 8.99], [-10.14, 3.9, 10.83], [-8.3, 1.88, 11.13], [-8.3, 3.61, 11.35], [-8.3, 3.77, 13.02], [-10.14, 1.82, 13.61], [-10.14, 1.65, 15.28], [-10.14, 3.82, 15.5], [-8.3, 1.95, 15.81], [-10.14, 1.95, 17.63], [-8.3, 0.08, 17.94], [-8.3, 2.25, 18.16], [-8.3, 2.08, 19.83], [-10.14, 0.13, 20.42], [-10.14, 0.3, 22.08], [-10.14, 2.03, 22.3], [-8.3, 0.02, 22.62], [-10.14, 3.87, 24.43], [-8.29, 1.87, 24.83], [-8.29, 3.62, 24.97], [-8.29, 3.86, 26.63], [-3.16, 4.51, 57.18], [-5.37, 3.19, 55.51], [-3.16, 1.87, 53.48], [-3.17, 4.45, 51.47], [-5.38, 3.14, 49.79], [-3.17, 1.88, 46.84], [-5.38, 0.57, 45.15], [-5.38, 3.16, 43.15], [-3.17, 1.85, 41.15], [-5.38, 0.54, 39.47], [-5.38, 3.18, 36.51], [-3.17, 1.87, 34.83], [-3.16, 4.47, 32.84], [-5.37, 3.15, 30.8], [-3.14, 1.84, 29.13], [-7.58, 4.51, 57.18], [-9.8, 3.19, 55.51], [-7.59, 1.87, 53.48], [-7.59, 4.45, 51.47], [-9.8, 3.14, 49.79], [-7.59, 1.88, 46.84], [-9.8, 0.57, 45.15], [-9.8, 3.16, 43.15], [-7.59, 1.85, 41.15], [-9.8, 0.54, 39.47], [-9.8, 3.18, 36.51], [-7.59, 1.87, 34.83], [-7.59, 4.45, 32.83], [-9.8, 3.16, 30.81], [-7.56, 1.84, 29.15], [-5.37, 0.6, 57.18], [-7.58, -0.71, 55.51], [-5.37, 5.77, 53.48], [-5.38, 0.55, 51.47], [-7.59, -0.76, 49.79], [-5.38, 5.78, 46.84], [-7.59, 4.47, 45.15], [-7.59, -0.74, 43.15], [-5.38, 5.75, 41.15], [-7.59, 4.44, 39.47], [-7.59, -0.72, 36.51], [-5.38, 5.77, 34.83], [-5.38, 0.55, 32.83], [-7.6, -0.75, 30.8], [-5.41, 5.74, 29.15], [-0.95, 0.6, 57.18], [-3.16, -0.71, 55.51], [-0.95, 5.77, 53.48], [-0.95, 0.55, 51.47], [-3.17, -0.76, 49.79], [-0.95, 5.78, 46.84], [-3.17, 4.47, 45.15], [-3.17, -0.74, 43.15], [-0.95, 5.75, 41.15], [-3.17, 4.44, 39.47], [-3.17, -0.72, 36.51], [-0.95, 5.77, 34.83], [-0.95, 0.55, 32.83], [-3.17, -0.74, 30.81], [-0.96, 5.74, 29.16], [-9.8, 0.6, 57.18], [-0.95, 3.19, 55.51], [-9.8, -2.03, 53.48], [-9.8, 0.55, 51.47], [-0.95, 3.14, 49.79], [-9.8, -2.02, 46.84], [-0.95, 0.57, 45.15], [-0.95, 3.16, 43.15], [-9.8, -2.05, 41.15], [-0.95, 0.54, 39.47], [-0.95, 3.18, 36.51], [-9.8, -2.03, 34.83], [-9.8, 0.56, 32.84], [-0.95, 3.15, 30.8], [-9.82, -2.06, 29.13]], "largest_force_eV_per_A": 0.034}, "notes_on_the_results": {"warnings": ["Spin–orbit coupling may close or invert Bi₂Te₃'s gap, so its edges may be out by a few tenths of an eV.", "In r²SCAN's narrower gaps the two crystals' bands overlap, so charge that passes between them may make the offsets too small.", "The comparison with measurements had no search of the whole zone, and took every spin–orbit shift from r²SCAN, so it doesn't test how the edges of Bi₂Te₃ are found here."]}, "run_times": ["structure search with the learned potential PET-MAD and D3 (219 atoms): 507 s on 16 vCPUs (AMD EPYC).", "r²SCAN+rVV10 potentials and edges of a bulk crystal in our DFT code, 2 runs (5 to 16 atoms): 6 to 7 s each on 16 vCPUs (AMD EPYC).", "HSE06 band edges of a bulk crystal in our DFT code, 2 runs (5 to 16 atoms): 10 to 13 s each on 16 vCPUs (AMD EPYC, Intel Xeon).", "r²SCAN+rVV10 relaxation of a slab in our DFT code, 3 runs (75 to 219 atoms): 71 to 1,443 s each on 16 vCPUs (AMD EPYC).", "r²SCAN+rVV10 single point of a slab in our DFT code, 3 runs (75 to 219 atoms): 91 to 365 s each on 16 vCPUs (AMD EPYC).", "HSE06 band edges of MoO₃, at listed points and over the zone, in our DFT code (16 atoms): 18 s on 16 vCPUs (Intel Xeon).", "HSE06 band edges of Bi₂Te₃, at listed points and over the zone, in our DFT code (5 atoms): 14 s on 16 vCPUs (AMD EPYC).", "HSE06 band edges of Bi₂Te₃ over the zone, without and with spin–orbit coupling, each started from r²SCAN, in our DFT code (5 atoms): 174 s on 16 vCPUs (Intel Xeon)."]}